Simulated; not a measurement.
{"property": "local vibrational modes of a defect", "host": "silicon", "formula": "Si", "defect": "Se on a site of Si paired with an interstitial Cl", "symbol": "Se_Si–Cl_i", "charge": "0", "space_group_of_the_host": "Fd-3m", "series": ["Local modes of an interstitial Cl paired with another defect, in silicon", "Local modes of Se_Si–Cl_i in silicon, by charge", "Local modes of Se_Si–Cl_i(0) across hosts"], "method": "Every value is calculated by DFT, and not measured, in the plane-wave PAW program VASP 6.6.1, and is in the meta-GGA r²SCAN unless it's under another method's name. The cell has 216 sites, on the lattice of r²SCAN in our DFT code, with one mean-value k-point, a cutoff of 500 eV and the PAW files Cl_GW, Se_GW and Si. Each run began with a rough one in PBEsol. The form and spin that it starts from were the lowest at this charge in HSE06, in a search of many sites, shapes and spins in our DFT code, on an earlier build, in which this charge is stable for some Fermi levels. That leaves out states whose carrier spreads into the host's bands. Such a search misses a lower form in about 4% of cases. r²SCAN relaxed that start, and moved the light atom (Cl#1) by ±0.02 Å along three axes. The other force constants began as the perfect supercell's in r²SCAN, with guessed springs for new bonds. Those that a local mode needs were then calculated, by further moves along it, until at least 95% of it lay along calculated moves. That analysis is by our own code. To compare methods, r²SCAN, the screened hybrid HSE06 and the GGAs PBEsol and RPBE were each set to relax the defect in a cell of 64 sites with one k-point, and to move it there along the highest of those modes, up to three (only the highest of a degenerate set), allowing for a small change in their shape. All keep that one lattice. Each method's own would change its values. There is no dispersion term, spin–orbit coupling, temperature or zero-point expansion of the lattice.", "lab_check": "For modes of heavier atoms, r²SCAN passed a check against 45 measured lines in semiconductors, with none in an oxide. It found no mode for one. Its harmonic values of the rest were 2.0% off on average and 9% at worst, and its changes between defects in one host were 8% off, with the right sign in 269 of the 270 that were over 3%. HSE06 was about 2% off, and PBEsol and RPBE 3 to 4% too low. Over both H and heavier atoms, 45 isotope shifts were 4.6% off. Most of the measured lines were read in abstracts, reviews and tables, and no mode in a gap of the host's bands was among them.", "known_error": "In four defects in silicon, a 2×2×2 k-mesh changed the local modes in this cell by at most 1.3%. But it changed the two of H beside Pt by 6% and 25%, and H beside Ag didn't converge on it, so a defect with a deep level and a soft bond can be much further off. Harder PAW files at 950 eV changed 115 defects' modes by 0.5% on average and 7% at most. Moving every atom changed three defects' by at most 0.2%. A mode near a band's edge can count as local in one cell and not in another, and one can be missed if it's weakly localised, above all in a gap, or if it lies mostly on a displaced neighbour. Under 1,000 cm⁻¹ HSE06's values, which come from its forces, are now and then rough. ", "definitions": "A local mode here lies outside the perfect crystal's phonon bands (over 1% above their top, or in a gap and 2.5% clear of them), and has at least 30% of its kinetic energy on the light atoms and their neighbours. The defect's other atoms may have modes of their own, which are given apart, and only where they were calculated and lie over 2% above the bands. The point group is that of the atoms within about 3 Å of the defect, to 0.05 Å. Modes that it makes degenerate are given as one, at their mean, since the cell's shape and its k-points can split them, and can lower the point group too. Wavenumbers are harmonic unless they're called anharmonic, and are for each element's commonest isotope. Whether a mode shows in infrared absorption or Raman scattering isn't calculated. A light atom's force constants and own wavenumbers are with every other atom held, along its three principal axes, and aren't lines of a spectrum. Its quartiles are those of the wavenumbers among which its kinetic energy along that axis is shared once all atoms move. Inside the host's bands these are rough, since they rest mostly on the perfect crystal's force constants, and are no sharp lines. A small v is a vacancy.", "notes": ["In the search this charge was stable over less than 0.15 eV of Fermi levels in HSE06, so it may not occur in equilibrium.", "In r²SCAN an empty level lies only 0.18 eV above a filled one of the same spin, which can soften its modes too much."], "structure_in_r²SCAN": {"shape": "One Se lies between the sites, with 6 Si at 2.40 to 2.99 Å and 1 Cl at 2.67 Å. One Cl lies between the sites, with 1 Si at 2.05 Å. A 4-fold site of Si is empty, 1.48 Å from the Se and 1.25 Å from the Cl. Those two atoms are 2.67 Å apart.", "point_group": "Cs", "atoms_Å": {"Cl#1": "0.000 0.000 0.000", "Si#2": "-1.548 0.952 -0.958", "Se#3": "1.016 -1.751 1.748"}, "largest_force_left_eV/Å": 0.01}, "electrons_in_r²SCAN": {"net_spin_μB": 1, "least_gap_within_one_spin_at_the_k_point_eV": 0.18, "energies_of_other_net_spins_above_it_unrelaxed_with_64_sites_and_one_k_point_eV": {"3 μB": 1.42}}, "top_of_the_host's_phonon_bands_in_r²SCAN": "519 cm⁻¹, from the force constants of a perfect cell of 216 sites.", "local_modes": [{"r²SCAN_wavenumber_cm⁻¹": 559, "degeneracy": 1, "lies": "8% above the host's phonon bands", "motion": "It mainly stretches Si#2–Cl#1.", "shares_of_its_kinetic_energy": {"Cl#1": 0.45, "Si#2": 0.43}, "moves_for_a_longest_of_1": {"Cl#1": "0.62 -0.48 0.48", "Si#2": "-0.90 0.29 -0.31", "Se#3": "-0.01 0.05 -0.04"}, "changes_of_bonds_with_those_moves": {"Cl#1–Si#2": 1.87}, "direction_of_Cl#1's_move": "7° from a ⟨111⟩ direction", "isotopes_in_r²SCAN": [{"change": "³⁷Cl in place of ³⁵Cl at Cl#1", "wavenumber_cm⁻¹": 553, "shift_cm⁻¹": -6.7}, {"change": "³⁰Si in place of ²⁸Si at Si#2", "wavenumber_cm⁻¹": 551, "shift_cm⁻¹": -7.9}], "by_method_with_64_sites_and_one_k_point_cm⁻¹": {"r²SCAN": 557, "HSE06": 561, "PBEsol": 525, "RPBE": 533}, "methods'_range_as_%_of_their_mean": 6.7}], "light_atoms_in_r²SCAN": [{"atom": "Cl#1", "neighbours_Å": {"Si#2": 2.054}, "principal_axes": [{"axis": "-0.65 0.54 -0.54", "force_constant_eV/Å²": 24.2, "own_wavenumber_cm⁻¹": 434, "quartiles_cm⁻¹": [240, 500, 560]}, {"axis": "0.76 0.47 -0.46", "force_constant_eV/Å²": 1.48, "own_wavenumber_cm⁻¹": 107, "quartiles_cm⁻¹": [60, 60, 100]}, {"axis": "-0.01 0.70 0.71", "force_constant_eV/Å²": 0.6, "own_wavenumber_cm⁻¹": 69, "quartiles_cm⁻¹": [40, 40, 40]}]}], "bonds_by_method_with_64_sites_and_one_k_point_Å": {"Cl#1–Si#2": {"r²SCAN": 2.064, "HSE06": 2.066, "PBEsol": 2.099, "RPBE": 2.095}}, "host_crystal": {"primitive_cell_Å": ["0.0000 2.7221 -2.7221", "-2.7221 -2.7221 0.0000", "0.0000 2.7221 2.7221"], "supercell_matrices": {"216 sites": [[-3, -6, -3], [-3, 0, 3], [-3, 0, -3]], "64 sites": [[-2, -4, -2], [-2, 0, 2], [-2, 0, -2]]}}, "run_times": ["r²SCAN relaxation, force constants and local modes, in VASP, in the main cell (217 atoms): 5,269 s on 32 vCPUs (AMD EPYC).", "r²SCAN relaxation and displacements, in VASP, in the small cell (65 atoms): 498 s on 16 vCPUs (AMD EPYC).", "HSE06 relaxation and displacements, in VASP, in the small cell (65 atoms): 569 s on 32 vCPUs (AMD EPYC).", "PBEsol relaxation and displacements, in VASP, in the small cell (65 atoms): 205 s on 16 vCPUs (Intel Xeon).", "RPBE relaxation and displacements, in VASP, in the small cell (65 atoms): 227 s on 16 vCPUs (AMD EPYC).", "r²SCAN single point at another spin, in VASP, in the small cell (65 atoms): 63 s on 16 vCPUs (AMD EPYC)."]}